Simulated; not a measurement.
{"material": "F-43m VFeSb(110) on I4/mmm Sr₂TiO₄(001)", "family": "junctions of semiconductors and insulators", "design": {"substrate": "Sr2TiO4", "film": "VFeSb", "fit": 1}, "method": "One abrupt interface between two stoichiometric slabs in vacuum, at 0 K, with the film strained to the substrate. Each crystal was relaxed beforehand in r²SCAN+rVV10 in VASP. The learned potential PET-MAD ranked its faces and endings, and with D3 chose the arrangement, and but for a ferromagnet set the film's thinning and inner displacements and each slab's far face, which DFT holds as they are. r²SCAN+rVV10 in our DFT code (PAW, 480 eV, dipole correction) relaxed up to 6 Å on each side of the interface, and the same atoms of each slab alone, for up to three pairs of endings. The values are those of the pair with the highest work of separation less what its two cuts cost in the potential. Band edges are those of the unstrained bulk crystals in HSE06, plus any spin–orbit shift from r²SCAN in VASP, lined up by the atoms' potentials in each slab's middle, and followed to the interface along any field there.", "check_against_measurements": {"summary": "The valence offsets were compared with published measurements on 103 pairs, whatever face was measured, and the conduction offsets on 40, many of them derived from measured gaps. They were 0.91 and 0.93 eV off (root mean square). Half of the valence offsets were within 0.38 eV, but 19 missed by over 1 eV, and the worst by 3.9 eV. Sorted afterwards, those with a face that is said to be made neutral by a partly filled plane, or with a warning of a field, did no better than predicting no change, and those with a gap of over 6 eV were about 1.2 eV off. The work and the dipole are unchecked. About a fifth of the library was added after this comparison: most of its magnets, ordered alloys and semimetals, every crystal of over 24 atoms, and those with Pr, Nd or a noble gas.", "properties": {"valence offset": {"bar": "missed, with a mean error in a change of 0.92 eV, against a bar of 0.35 and 1.76 for predicting no change", "least_change_taken_as_resolved": "0.95 eV"}, "conduction offset": {"bar": "missed, with a mean error in a change of 0.70 eV, against a bar of 0.35 and 1.42 for predicting no change", "least_change_taken_as_resolved": "0.95 eV"}}}, "warnings": ["Nothing tests whether the two crystals would react, or whether this interface could be grown. Other faces, endings or oxygen contents can give very different values."], "caution": "Some of these results are doubtful; see the notes after them.", "substrate": {"formula": "Sr2TiO4", "space_group": "I4/mmm", "lattice_lengths_A": [3.881, 3.881, 12.579], "face": "(001)", "cells_in_the_ending": 1, "outer_planes_before_relaxing": "SrO, TiO₂ at 2.0 Å", "hse06_gap_eV": 3.53, "spin_orbit_coupling_included": true, "bare_ionisation_energy_eV": 4.86, "bare_electron_affinity_eV": 1.32}, "film": {"formula": "VFeSb", "space_group": "F-43m", "lattice_lengths_A": [5.738, 5.738, 5.738], "face": "(110)", "cells_in_the_ending": 1, "outer_planes_before_relaxing": "VFeSb, VFeSb at 2.0 Å", "hse06_gap_eV": 1.44, "spin_orbit_coupling_included": true, "bare_ionisation_energy_eV": 5.01, "bare_electron_affinity_eV": 3.56}, "fit": "2 cells of VFeSb(110) on 3 of Sr₂TiO₄(001), with [1-10] along [010], in 45.2 Å² and 129 atoms; the film is strained by +1.5% and −4.3% in the plane and +2.6% along its normal", "values": {"valence_offset_eV": 3.33, "conduction_offset_eV": 1.24, "work_of_separation_J_per_m2": 1.38, "shortest_distance_across_A": 1.74, "interface_dipole_eV": 3.48, "alignment": "staggered (type II), with the lower conduction edge in Sr₂TiO₄ and the higher valence edge in VFeSb"}, "standard_errors": {"valence_offset_eV": 0.2, "conduction_offset_eV": 0.2}, "definitions": {"valence_offset_eV": "The film's valence edge less the substrate's.", "conduction_offset_eV": "The film's conduction edge less the substrate's.", "work_of_separation_J_per_m2": "The energy to part the interface into two relaxed slabs, with the film still strained.", "shortest_distance_across_A": "The shortest distance between an atom of the substrate and one of the film.", "interface_dipole_eV": "How far joining raises the film's levels against the substrate's, from where a common vacuum level puts them.", "standard_errors": "Rough allowances for tied endings, a field in a slab or charge in r²SCAN's bands. They aren't statistical, and leave out the method's own error."}, "search": ["the learned potential PET-MAD, with D3's dispersion, relaxed 32 placings, and has a work of separation of 1.57 J/m² for this one", "Sr₂TiO₄ ends, before relaxing and in one cell of its face, in SrO, TiO₂ at 2.0 Å", "VFeSb ends, before relaxing and in one cell of its face, in VFeSb, VFeSb at 2.0 Å"], "other_endings": [], "bonding": "shortest distance across 1.74 Å (V–O, the film's atom first); contacts within 1.17 times their covalent radii and 0.7 Å of both atoms' shortest: V–O 4.4 per nm² at 1.74–1.95 Å, Fe–Sr 4.4 per nm² at 2.97–3.12 Å, Sb–Sr 8.9 per nm² at 3.48–3.49 Å", "structure": {"cell_A": [[3.881, 0.0, 0.0], [0.0, 11.644, 0.0], [0.0, 0.0, 53.76]], "symbols": "O Sr Ti O O Sr O O Sr Ti O O Sr O O Sr Ti O O Sr O O Sr Ti O O Sr O O Sr Ti O O Sr O O Sr Ti O O Sr O O Sr Ti O O Sr O O Sr Ti O O Sr O O Sr Ti O O Sr O V Fe Sb V Fe Sb V Fe Sb V Fe Sb V Fe Sb V Fe Sb V Fe Sb V Fe Sb V Fe Sb V Fe Sb V Fe Sb V Fe Sb V Fe Sb V Fe Sb V Fe Sb V Fe Sb V Fe Sb V Fe Sb V Fe Sb V Fe Sb V Fe Sb V Fe Sb", "substrate_atoms": 63, "positions_from_the_learned_potential_A": [[3.87, 11.64, 6.77], [1.95, 1.95, 6.93], [0.0, 0.0, 8.71], [1.94, 0.0, 8.72], [3.88, 1.94, 8.72], [1.94, 1.94, 10.57], [3.88, 0.0, 10.72], [1.94, 1.94, 13.03], [0.0, 0.0, 13.19], [1.94, 1.94, 15.02], [0.0, 1.94, 15.02], [1.94, 0.0, 15.02], [0.0, 0.0, 16.85], [1.94, 1.94, 17.01], [0.0, 0.15, 19.43], [1.94, 1.83, 19.51], [0.0, 11.59, 21.39], [1.94, 0.01, 21.46], [0.0, 1.98, 21.63], [1.94, 1.79, 23.24], [0.0, 4.97, 24.34], [3.87, 3.88, 6.77], [1.95, 5.83, 6.93], [0.0, 3.89, 8.71], [1.94, 3.88, 8.72], [3.88, 5.82, 8.72], [1.94, 5.82, 10.57], [3.88, 3.88, 10.72], [1.94, 5.82, 13.03], [0.0, 3.88, 13.19], [1.94, 5.82, 15.02], [0.0, 5.82, 15.02], [1.94, 3.88, 15.02], [0.0, 3.88, 16.85], [1.94, 5.82, 17.01], [0.0, 3.74, 19.39], [1.94, 5.95, 19.46], [0.0, 3.88, 21.19], [1.94, 3.87, 21.58], [0.0, 5.76, 21.3], [1.94, 6.02, 23.24], [0.0, 7.84, 23.09], [3.87, 7.76, 6.77], [1.95, 9.71, 6.93], [0.0, 7.77, 8.71], [1.94, 7.76, 8.72], [3.88, 9.7, 8.72], [1.94, 9.71, 10.57], [3.88, 7.76, 10.72], [1.94, 9.7, 13.03], [0.0, 7.76, 13.19], [1.94, 9.7, 15.02], [0.0, 9.7, 15.02], [1.94, 7.76, 15.02], [0.0, 7.76, 16.85], [1.94, 9.7, 17.01], [0.0, 7.71, 19.25], [1.94, 9.68, 19.47], [0.0, 7.78, 21.28], [1.94, 7.77, 21.21], [0.0, 9.74, 21.21], [1.94, 9.59, 23.28], [0.0, 11.4, 23.51], [0.0, 11.11, 46.61], [1.95, 6.62, 46.57], [0.01, 8.24, 46.99], [1.95, 8.06, 44.82], [0.01, 9.49, 44.74], [1.95, 10.99, 44.62], [0.01, 10.97, 42.59], [1.95, 6.54, 42.56], [0.01, 8.09, 42.68], [1.95, 8.02, 40.55], [0.01, 9.41, 40.55], [1.95, 10.95, 40.55], [0.01, 10.93, 38.47], [1.95, 6.5, 38.47], [0.01, 8.04, 38.47], [1.95, 8.02, 36.39], [0.01, 9.41, 36.39], [1.95, 10.95, 36.39], [0.01, 10.93, 34.31], [1.95, 6.5, 34.31], [0.01, 8.04, 34.31], [1.95, 8.02, 32.23], [0.01, 9.41, 32.23], [1.95, 10.95, 32.23], [0.01, 10.96, 30.12], [1.95, 6.51, 30.2], [0.0, 8.05, 30.16], [1.95, 8.14, 28.07], [0.0, 9.51, 28.21], [1.94, 11.03, 28.02], [0.0, 11.34, 25.46], [1.95, 6.81, 26.24], [0.0, 8.42, 25.95], [0.0, 5.28, 46.61], [1.95, 0.79, 46.57], [0.01, 2.42, 46.99], [1.95, 2.24, 44.82], [0.01, 3.67, 44.74], [1.95, 5.16, 44.62], [0.01, 5.15, 42.59], [1.95, 0.72, 42.56], [0.01, 2.26, 42.68], [1.95, 2.2, 40.55], [0.01, 3.59, 40.55], [1.95, 5.13, 40.55], [0.01, 5.11, 38.47], [1.95, 0.68, 38.47], [0.01, 2.22, 38.47], [1.95, 2.2, 36.39], [0.01, 3.59, 36.39], [1.95, 5.13, 36.39], [0.01, 5.11, 34.31], [1.95, 0.68, 34.31], [0.01, 2.22, 34.31], [1.95, 2.2, 32.23], [0.01, 3.59, 32.23], [1.95, 5.13, 32.23], [0.01, 5.13, 30.15], [1.95, 0.73, 30.16], [0.01, 2.25, 30.13], [1.95, 2.28, 28.07], [0.01, 3.67, 28.09], [1.95, 5.2, 28.08], [0.01, 5.52, 25.99], [1.95, 0.75, 26.03], [0.01, 2.35, 26.02]], "relaxed_positions_A": [[3.87, 11.64, 6.77], [1.95, 1.95, 6.93], [0.0, 0.0, 8.71], [1.94, 0.0, 8.72], [3.88, 1.94, 8.72], [1.94, 1.94, 10.57], [3.88, 0.0, 10.72], [1.94, 1.94, 13.03], [0.0, 0.0, 13.19], [1.94, 1.94, 15.02], [0.0, 1.94, 15.02], [1.94, 0.0, 15.02], [0.0, 0.0, 16.85], [1.94, 1.94, 17.01], [0.0, 0.13, 19.41], [1.94, 1.82, 19.52], [0.0, 11.57, 21.36], [1.94, -0.03, 21.43], [0.0, 1.96, 21.6], [1.94, 1.75, 23.21], [0.0, 5.01, 24.44], [3.87, 3.88, 6.77], [1.95, 5.83, 6.93], [0.0, 3.89, 8.71], [1.94, 3.88, 8.72], [3.88, 5.82, 8.72], [1.94, 5.82, 10.57], [3.88, 3.88, 10.72], [1.94, 5.82, 13.03], [0.0, 3.88, 13.19], [1.94, 5.82, 15.02], [0.0, 5.82, 15.02], [1.94, 3.88, 15.02], [0.0, 3.88, 16.85], [1.94, 5.82, 17.01], [0.0, 3.73, 19.36], [1.94, 5.93, 19.46], [0.0, 3.86, 21.17], [1.94, 3.85, 21.58], [0.0, 5.74, 21.29], [1.94, 6.0, 23.25], [0.0, 7.79, 23.08], [3.87, 7.76, 6.77], [1.95, 9.71, 6.93], [0.0, 7.77, 8.71], [1.94, 7.76, 8.72], [3.88, 9.7, 8.72], [1.94, 9.71, 10.57], [3.88, 7.76, 10.72], [1.94, 9.7, 13.03], [0.0, 7.76, 13.19], [1.94, 9.7, 15.02], [0.0, 9.7, 15.02], [1.94, 7.76, 15.02], [0.0, 7.76, 16.85], [1.94, 9.7, 17.01], [0.0, 7.68, 19.23], [1.94, 9.65, 19.49], [0.0, 7.75, 21.28], [1.94, 7.75, 21.2], [0.0, 9.7, 21.19], [1.94, 9.55, 23.26], [0.0, 11.4, 23.51], [0.0, 11.22, 46.62], [1.95, 6.74, 46.58], [0.0, 8.36, 47.0], [1.95, 8.18, 44.83], [0.0, 9.61, 44.75], [1.94, 11.1, 44.62], [0.0, 11.09, 42.59], [1.94, 6.66, 42.57], [0.0, 8.2, 42.68], [1.94, 8.14, 40.56], [0.01, 9.53, 40.56], [1.95, 11.07, 40.56], [0.0, 11.05, 38.48], [1.95, 6.62, 38.48], [0.0, 8.16, 38.48], [1.94, 8.14, 36.39], [0.01, 9.53, 36.4], [1.95, 11.07, 36.39], [0.0, 11.05, 34.31], [1.95, 6.62, 34.31], [0.0, 8.16, 34.31], [1.94, 8.14, 32.23], [0.01, 9.53, 32.23], [1.95, 11.07, 32.23], [0.0, 11.03, 30.12], [1.94, 6.61, 30.19], [0.0, 8.14, 30.18], [1.94, 8.14, 28.07], [0.0, 9.57, 28.18], [1.94, 11.05, 28.04], [0.0, 11.35, 25.46], [1.94, 6.85, 26.25], [0.0, 8.47, 25.95], [0.0, 5.4, 46.62], [1.95, 0.91, 46.58], [0.0, 2.54, 47.0], [1.95, 2.35, 44.83], [0.0, 3.79, 44.75], [1.94, 5.28, 44.62], [0.0, 5.27, 42.59], [1.94, 0.84, 42.57], [0.0, 2.38, 42.68], [1.94, 2.31, 40.56], [0.01, 3.71, 40.56], [1.95, 5.25, 40.56], [0.0, 5.23, 38.48], [1.95, 0.8, 38.48], [0.0, 2.34, 38.48], [1.94, 2.31, 36.39], [0.01, 3.71, 36.4], [1.95, 5.25, 36.39], [0.0, 5.23, 34.31], [1.95, 0.8, 34.31], [0.0, 2.34, 34.31], [1.94, 2.31, 32.23], [0.01, 3.71, 32.23], [1.95, 5.25, 32.23], [0.0, 5.23, 30.18], [1.94, 0.82, 30.12], [0.0, 2.34, 30.15], [1.95, 2.3, 28.08], [0.0, 3.71, 28.05], [1.94, 5.23, 28.14], [0.0, 5.58, 26.08], [1.95, 0.77, 26.02], [0.0, 2.36, 26.03]], "largest_force_eV_per_A": 0.037}, "notes_on_the_results": {"known_limit": "The crystals have begun to react or mix, which the values include, where atoms have lost at least half of their shortest bonds to their own crystal and are bonded to the other: 1 O of Sr₂TiO₄ (from Ti to V). Our DFT code often warns that a k-mesh, which is shifted off Γ, lacks the crystal's symmetry. For 107 bulk crystals with that warning, the HSE06 gaps were within 0.1 eV of VASP's. Its effect on the slabs is untested.", "warnings": ["The slab of Sr₂TiO₄ carries a field, by which its levels are put 0.43 eV lower at the interface than in its middle. The values are less sure for that.", "Alone, the slab of VFeSb has states deep in its gap, as a face that isn't fully reconstructed does. Its bare levels, the dipole and the work may therefore be far from a real surface's.", "In r²SCAN's narrower gaps the two crystals' bands overlap, so charge that passes between them may make the offsets too small.", "The interface has rearranged, moving an atom of O in Sr₂TiO₄ by 1.6 Å. The work includes that, and another search could end elsewhere."]}, "run_times": ["structure search with the learned potential PET-MAD and D3 (129 atoms): 381 s on 16 vCPUs (AMD EPYC).", "r²SCAN+rVV10 potentials and edges of a bulk crystal in our DFT code, 2 runs (3 to 7 atoms): 4 to 7 s each on 16 vCPUs (AMD EPYC, Intel Xeon).", "HSE06 band edges of a bulk crystal in our DFT code, 2 runs (3 to 7 atoms): 5 to 13 s each on 16 vCPUs (AMD EPYC).", "r²SCAN+rVV10 relaxation of a slab in our DFT code, 3 runs (63 to 129 atoms): 31 to 464 s each on 16 vCPUs (AMD EPYC).", "r²SCAN+rVV10 single point of a slab in our DFT code, 3 runs (63 to 129 atoms): 26 to 235 s each on 16 vCPUs (AMD EPYC, Intel Xeon)."]}